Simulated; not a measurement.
{"material": "F-43m AlP(111)A on Fm-3m RaF₂(111)", "family": "junctions of semiconductors and insulators", "design": {"substrate": "RaF2", "film": "AlP", "fit": 1}, "method": "One abrupt interface between two stoichiometric slabs in vacuum, at 0 K, with the film strained to the substrate. Indices are on the axes of each space group's standard setting. Each crystal was relaxed beforehand in r²SCAN+rVV10 in VASP. The learned potential PET-MAD ranked its faces and endings, and with D3 chose the arrangement, and but for magnetic metals and some other magnets set the film's thinning and inner displacements and each slab's far face, which DFT holds as they are. r²SCAN+rVV10 in our DFT code (PAW, 480 eV, dipole correction) relaxed up to 6 Å on each side of the interface, and the same atoms of each slab alone, for up to three pairs of endings. The values are those of the pair with the highest work of separation less the cost of its two cuts, which is the potential's less what the bare slabs gain in DFT. Band edges are those of the unstrained bulk crystals in HSE06, plus any spin–orbit shift from r²SCAN in VASP, lined up by the atoms' potentials in each slab's middle, and followed to the interface along any field there.", "check_against_measurements": {"summary": "The valence offsets were compared with published measurements on 103 pairs, whatever face was measured, and the conduction offsets on 40, many of them derived from measured gaps. They were 0.91 and 0.93 eV off (root mean square). Half of the valence offsets were within 0.38 eV, but 19 missed by over 1 eV, and the worst by 3.9 eV. Sorted afterwards, those with a face that is said to be made neutral by a partly filled plane, or with a warning of a field, did no better than predicting no change, and those with a gap of over 6 eV were about 1.2 eV off. The work and the dipole are unchecked. About a fifth of the library was added after this comparison: most of its magnets, ordered alloys and semimetals, every crystal of over 24 atoms, and those with Pr, Nd or a noble gas.", "properties": {"valence offset": {"bar": "missed, with a mean error in a change of 0.92 eV, against a bar of 0.35 and 1.76 for predicting no change", "least_change_taken_as_resolved": "0.95 eV"}, "conduction offset": {"bar": "missed, with a mean error in a change of 0.70 eV, against a bar of 0.35 and 1.42 for predicting no change", "least_change_taken_as_resolved": "0.95 eV"}}}, "known_limit": "Our DFT code often warns that a k-mesh, which is shifted off Γ, lacks the crystal's symmetry. For 107 bulk crystals with that warning, the HSE06 gaps were within 0.1 eV of VASP's. Its effect on the slabs is untested.", "warnings": ["Nothing tests how far the two crystals would react in time, or whether this interface could be grown. Other faces, endings or oxygen contents can give very different values."], "caution": "Some of these results are doubtful; see the notes after them.", "substrate": {"formula": "RaF2", "space_group": "Fm-3m", "lattice_lengths_A": [6.355, 6.355, 6.355], "face": "(111)", "cells_in_the_ending": 1, "outer_planes_before_relaxing": "F, Ra at 0.9 Å, F at 1.8 Å", "on_the_relaxed_bare_face": "each element's outermost atom lies at a depth of 0.0 Å for F and 0.8 Å for Ra", "hse06_gap_eV": 7.8, "r2scan_rvv10_gap_without_spin_orbit_coupling_eV": 6.5, "spin_orbit_coupling_included": true, "bare_ionisation_energy_eV": 8.53, "bare_electron_affinity_eV": 0.73}, "film": {"formula": "AlP", "space_group": "F-43m", "lattice_lengths_A": [5.464, 5.464, 5.464], "face": "(111)A", "cells_in_the_ending": 4, "outer_planes_before_relaxing": "Al₃, P₄ at 0.8 Å", "on_the_relaxed_bare_face": "each element's outermost atom lies at a depth of 0.0 Å for Al and 0.1 Å for P", "note": "The lattice lengths are the unstrained crystal's, and the bare levels the strained film's.", "hse06_gap_eV": 2.27, "r2scan_rvv10_gap_without_spin_orbit_coupling_eV": 1.86, "spin_orbit_coupling_included": false, "bare_ionisation_energy_eV": 5.44, "bare_electron_affinity_eV": 3.17}, "fit": "4 cells of AlP(111)A on 3 of RaF₂(111), with [1-10] along [1-21], in 52.5 Å² and 101 atoms; the film is strained by +0.7% and +0.7% in the plane and −0.2% along its normal", "values": {"valence_offset_eV": 4.19, "conduction_offset_eV": -1.35, "work_of_separation_J_per_m2": 0.91, "shortest_distance_across_A": 1.79, "interface_dipole_eV": 1.1, "alignment": "straddling (type I), with the lower conduction edge in AlP and the higher valence edge in AlP"}, "standard_errors": {}, "definitions": {"valence_offset_eV": "The film's valence edge less the substrate's.", "conduction_offset_eV": "The film's conduction edge less the substrate's.", "work_of_separation_J_per_m2": "The energy to part the interface into two relaxed slabs, with the film still strained.", "shortest_distance_across_A": "The shortest distance between an atom of the substrate and one of the film.", "interface_dipole_eV": "How far joining raises the film's levels against the substrate's, from where a common vacuum level puts them."}, "search": ["the learned potential PET-MAD, with D3's dispersion, relaxed 32 placings of 2 pairs of endings, and has a work of separation of 1.08 J/m² for this one", "RaF₂ ends, before relaxing and in one cell of its face, in F, Ra at 0.9 Å, F at 1.8 Å", "AlP(111)A is made neutral by a partly filled outer plane, and ends, before relaxing and in 4 cells of its face, in Al₃, P₄ at 0.8 Å"], "other_endings": ["in the same DFT with AlP ending in P, Al₄ at 2.4 Å, which ranks 0.30 J/m² behind: valence offset +3.23 eV, conduction offset −2.30 eV, dipole +1.28 eV and work of separation 0.81 J/m², with a bare ionisation energy of 6.57 eV for AlP and Al–F nearest across (its joined cell's furthest atom, of P, moved 2.35 Å; less sure, for states deep in a bare slab's gap, a rearranged joined cell, a rearranged bare slab and the start of a reaction or of mixing)"], "bonding": "shortest distance across 1.79 Å (Al–F, the film's atom first); contacts within 1.17 times their covalent radii and 0.7 Å of both atoms' shortest: Al–F 3.8 per nm² at 1.79–1.80 Å, P–Ra 9.5 per nm² at 3.56–3.73 Å, Al–Ra 1.9 per nm² at 3.99 Å", "structure": {"cell_A": [[0.0, 7.783, 0.0], [-6.741, -3.892, 0.0], [0.0, 0.0, 51.84]], "symbols": "F Ra F F Ra F F Ra F F Ra F F Ra F F Ra F F Ra F F Ra F F Ra F F Ra F F Ra F F Ra F F Ra F F Ra F F Ra F Al P P P P Al Al Al Al P P P P Al Al Al Al P P P P Al Al Al Al P P P P Al Al Al Al P P P P Al Al Al Al P P P P Al Al Al Al P P P P Al Al Al", "substrate_atoms": 45, "positions_from_the_learned_potential_A": [[-2.26, 1.29, 6.61], [-4.51, 2.59, 7.36], [-4.5, -0.01, 8.38], [-4.49, 2.6, 10.14], [-4.49, 0.0, 11.15], [-2.25, 1.3, 12.06], [-4.49, 0.0, 13.9], [-2.25, 1.3, 14.82], [-4.49, 2.59, 15.73], [-2.25, 1.3, 17.57], [-4.56, 2.62, 18.59], [-4.46, -0.03, 19.32], [-4.46, 2.83, 21.36], [-4.66, 0.05, 22.05], [-2.84, 1.47, 23.31], [-4.51, 5.18, 6.61], [-0.01, 2.59, 7.36], [-0.01, 7.78, 8.38], [-6.74, -1.29, 10.14], [-6.74, 3.89, 11.15], [-4.49, -2.59, 12.06], [-6.74, 3.89, 13.9], [-4.49, 5.19, 14.82], [-6.74, -1.3, 15.73], [-4.49, 5.19, 17.57], [-0.01, 2.58, 18.55], [-0.0, 0.05, 19.39], [-0.03, 2.27, 21.34], [-0.0, 7.68, 22.63], [-4.03, -2.32, 23.27], [-0.01, 5.18, 6.61], [-2.26, -1.3, 7.36], [-2.26, 3.89, 8.38], [-2.25, -1.29, 10.14], [-2.25, 3.89, 11.15], [-0.0, 5.19, 12.06], [-2.25, 3.89, 13.9], [0.0, 5.19, 14.82], [-2.25, 6.49, 15.73], [0.0, 5.19, 17.57], [-2.18, 6.49, 18.6], [-2.3, 3.86, 19.38], [-2.32, -1.06, 21.37], [-2.13, 3.91, 22.14], [-0.04, 5.15, 20.88], [-5.61, -2.27, 45.23], [-4.55, -0.42, 44.35], [-4.54, 3.67, 44.34], [-1.0, 1.63, 44.34], [-1.12, 5.52, 44.52], [-0.07, 7.31, 43.48], [-0.08, 3.73, 43.49], [-3.19, 5.52, 43.48], [-3.37, 1.62, 43.84], [-3.36, 1.63, 41.37], [-3.35, 5.52, 41.14], [-6.74, -0.32, 41.15], [-6.74, 3.56, 41.14], [-5.61, -2.27, 40.43], [-5.61, 1.62, 40.43], [-2.24, -0.32, 40.43], [-2.24, 3.57, 40.43], [-2.24, 3.57, 38.06], [-2.24, -0.32, 38.06], [-5.61, 1.62, 38.06], [-5.61, -2.27, 38.06], [-4.48, -0.32, 37.28], [-4.48, 3.57, 37.28], [-1.11, 1.62, 37.28], [-1.11, 5.52, 37.28], [-1.11, 5.52, 34.91], [-1.11, 1.62, 34.91], [-4.48, 3.57, 34.91], [-4.48, -0.32, 34.91], [-3.36, 1.62, 34.14], [-3.36, 5.52, 34.14], [-6.73, -0.32, 34.14], [-6.73, 3.57, 34.14], [-6.73, 3.57, 31.77], [-6.73, -0.32, 31.77], [-3.36, 5.52, 31.77], [-3.36, 1.62, 31.77], [-2.24, 3.57, 30.99], [-2.24, -0.32, 30.99], [-5.61, 1.62, 30.99], [-5.61, -2.27, 30.99], [-5.56, -2.3, 28.63], [-5.67, 1.62, 28.61], [-2.23, -0.28, 28.62], [-2.25, 3.58, 28.59], [-1.18, 5.56, 27.78], [-1.05, 1.64, 27.89], [-4.5, 3.51, 27.8], [-4.48, -0.31, 27.96], [-4.51, -0.26, 25.56], [-4.66, 3.38, 25.43], [-0.87, 1.52, 25.54], [-1.25, 5.68, 25.3], [-0.14, 3.67, 25.53], [-3.58, 5.38, 25.07], [-3.13, 1.69, 25.11]], "relaxed_positions_A": [[-2.26, 1.29, 6.61], [-4.51, 2.59, 7.36], [-4.5, -0.01, 8.38], [-4.49, 2.6, 10.14], [-4.49, 0.0, 11.15], [-2.25, 1.3, 12.06], [-4.49, 0.0, 13.9], [-2.25, 1.3, 14.82], [-4.49, 2.59, 15.73], [-2.25, 1.3, 17.57], [-4.56, 2.61, 18.49], [-4.46, -0.03, 19.3], [-4.4, 2.8, 21.24], [-4.65, 0.06, 21.9], [-2.85, 1.53, 23.2], [-4.51, 5.18, 6.61], [-0.01, 2.59, 7.36], [-0.01, 7.78, 8.38], [-6.74, -1.29, 10.14], [-6.74, 3.89, 11.15], [-4.49, -2.59, 12.06], [-6.74, 3.89, 13.9], [-4.49, 5.19, 14.82], [-6.74, -1.3, 15.73], [-4.49, 5.19, 17.57], [-0.01, 2.59, 18.47], [0.0, 0.07, 19.47], [-0.03, 2.33, 21.39], [0.01, 7.61, 22.32], [-4.04, -2.36, 23.16], [-0.01, 5.18, 6.61], [-2.26, -1.3, 7.36], [-2.26, 3.89, 8.38], [-2.25, -1.29, 10.14], [-2.25, 3.89, 11.15], [0.0, 5.19, 12.06], [-2.25, 3.89, 13.9], [0.0, 5.19, 14.82], [-2.25, 6.49, 15.73], [0.0, 5.19, 17.57], [-2.17, 6.5, 18.51], [-2.28, 3.87, 19.32], [-2.36, -1.08, 21.26], [-2.13, 3.95, 21.93], [-0.02, 5.22, 21.03], [-5.61, -2.31, 45.14], [-4.54, -0.46, 44.25], [-4.54, 3.63, 44.24], [-1.0, 1.59, 44.24], [-1.12, 5.49, 44.42], [-0.07, 7.27, 43.38], [-0.08, 3.69, 43.39], [-3.19, 5.48, 43.38], [-3.36, 1.59, 43.74], [-3.36, 1.59, 41.28], [-3.35, 5.48, 41.04], [-6.73, -0.36, 41.05], [-6.73, 3.53, 41.04], [-5.6, -2.31, 40.33], [-5.6, 1.59, 40.33], [-2.23, -0.36, 40.33], [-2.23, 3.53, 40.33], [-2.23, 3.53, 37.96], [-2.23, -0.36, 37.96], [-5.6, 1.59, 37.96], [-5.6, -2.31, 37.96], [-4.48, -0.36, 37.19], [-4.48, 3.53, 37.19], [-1.11, 1.59, 37.19], [-1.11, 5.48, 37.19], [-1.11, 5.48, 34.82], [-1.11, 1.59, 34.82], [-4.48, 3.53, 34.82], [-4.48, -0.36, 34.82], [-3.36, 1.59, 34.04], [-3.36, 5.48, 34.04], [-6.73, -0.36, 34.04], [-6.73, 3.53, 34.04], [-6.73, 3.53, 31.67], [-6.73, -0.36, 31.67], [-3.36, 5.48, 31.67], [-3.36, 1.59, 31.67], [-2.23, 3.53, 30.89], [-2.23, -0.36, 30.89], [-5.6, 1.59, 30.89], [-5.6, -2.31, 30.89], [-5.55, -2.33, 28.54], [-5.67, 1.59, 28.52], [-2.22, -0.33, 28.52], [-2.23, 3.55, 28.51], [-1.16, 5.52, 27.62], [-1.05, 1.6, 27.77], [-4.48, 3.48, 27.68], [-4.49, -0.34, 27.83], [-4.5, -0.3, 25.45], [-4.67, 3.34, 25.35], [-0.86, 1.43, 25.43], [-1.24, 5.59, 25.16], [-0.13, 3.58, 25.36], [-3.61, 5.33, 24.9], [-3.12, 1.67, 24.97]], "largest_force_eV_per_A": 0.066}, "notes_on_the_results": {"warnings": ["AlP's bare levels, and so the dipole, are those of its partly filled plane, and may be far from a real surface's. So may the line-up, where the crystals hardly bond.", "The joined cell has rearranged, moving an atom of F in RaF₂ by 2.0 Å, and another search could end elsewhere."]}, "run_times": ["structure search with the learned potential PET-MAD and D3 (101 atoms): 272 s on 16 vCPUs (AMD EPYC).", "r²SCAN+rVV10 potentials and edges of a bulk crystal in our DFT code (3 atoms): 5 s on 16 vCPUs (AMD EPYC).", "HSE06 band edges of a bulk crystal in our DFT code (3 atoms): 33 s on 16 vCPUs (AMD EPYC).", "r²SCAN+rVV10 potentials and edges of a bulk crystal in our DFT code (2 atoms): 12 s on 16 vCPUs (AMD EPYC).", "HSE06 band edges of a bulk crystal in our DFT code (2 atoms): 4 s on 16 vCPUs (AMD EPYC).", "r²SCAN+rVV10 relaxation of a slab in our DFT code, 4 runs (45 to 101 atoms): 408 to 3,759 s each on 16 vCPUs (AMD EPYC, Intel Xeon).", "r²SCAN+rVV10 single point of a slab in our DFT code, 3 runs (45 to 101 atoms): 160 to 560 s each on 16 vCPUs (Intel Xeon).", "r²SCAN+rVV10 relaxation of a slab in our DFT code, 2 runs (56 atoms): 56 to 102 s each on 16 vCPUs (Intel Xeon).", "r²SCAN+rVV10 single point of a slab in our DFT code, 2 runs (56 atoms): 28 to 84 s each on 16 vCPUs (Intel Xeon)."]}